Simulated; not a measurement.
{"material": "Pbca HfO₂(010) on R-3m GeSb₂Te₄(0001)", "family": "junctions of semiconductors and insulators", "design": {"substrate": "GeSb2Te4", "film": "HfO2 Pbca", "fit": 1}, "method": "One abrupt interface between two stoichiometric slabs in vacuum, at 0 K, with the film strained to the substrate. Indices are on the axes of each space group's standard setting. Each crystal was relaxed beforehand in r²SCAN+rVV10 in VASP. The learned potential PET-MAD ranked its faces and endings, and with D3 chose the arrangement, and but for magnetic metals and some other magnets set the film's thinning and inner displacements and each slab's far face, which DFT holds as they are. r²SCAN+rVV10 in our DFT code (PAW, 480 eV, dipole correction) relaxed up to 6 Å on each side of the interface, and the same atoms of each slab alone, for up to three pairs of endings. The values are those of the pair with the highest work of separation less the cost of its two cuts, which is the potential's less what the bare slabs gain in DFT. Band edges are those of the unstrained bulk crystals in HSE06, plus any spin–orbit shift, lined up by the atoms' potentials in each slab's middle, and followed to the interface along any field there. The spin–orbit shifts of GeSb₂Te₄ are HSE06's own, on that build. They're how far the whole zone's edges move, against the mean potential, when the coupling is turned on. The spin–orbit shifts of HfO₂ are from r²SCAN in VASP.", "check_against_measurements": {"summary": "The valence offsets were compared with published measurements on 103 pairs, whatever face was measured, and the conduction offsets on 40, many of them derived from measured gaps. They were 0.91 and 0.93 eV off (root mean square). Half of the valence offsets were within 0.38 eV, but 19 missed by over 1 eV, and the worst by 3.9 eV. Sorted afterwards, those with a face that is said to be made neutral by a partly filled plane, or with a warning of a field, did no better than predicting no change, and those with a gap of over 6 eV were about 1.2 eV off. The work and the dipole are unchecked. About a fifth of the library was added after this comparison: most of its magnets, ordered alloys and semimetals, every crystal of over 24 atoms, and those with Pr, Nd or a noble gas.", "properties": {"valence offset": {"bar": "missed, with a mean error in a change of 0.92 eV, against a bar of 0.35 and 1.76 for predicting no change", "least_change_taken_as_resolved": "0.95 eV"}, "conduction offset": {"bar": "missed, with a mean error in a change of 0.70 eV, against a bar of 0.35 and 1.42 for predicting no change", "least_change_taken_as_resolved": "0.95 eV"}}}, "known_limit": "Our DFT code often warns that a k-mesh, which is shifted off Γ, lacks the crystal's symmetry. For 107 bulk crystals with that warning, the HSE06 gaps were within 0.1 eV of VASP's. Its effect on the slabs is untested.", "warnings": ["GeSb₂Te₄ is a small ordered cell, which stands for a crystal whose mixed atoms are usually disordered. Its gap and band edges may differ from a random one's by a few tenths of an eV.", "Nothing tests how far the two crystals would react in time, or whether this interface could be grown. Other faces, endings or oxygen contents can give very different values."], "caution": "Some of these results are doubtful; see the notes after them.", "substrate": {"formula": "GeSb2Te4", "space_group": "R-3m", "lattice_lengths_A": [4.26, 4.26, 41.25], "face": "(0001)", "cells_in_the_ending": 1, "outer_planes_before_relaxing": "Te, Sb at 1.7 Å", "on_the_relaxed_bare_face": "each element's outermost atom lies at a depth of 0.0 Å for Te, 1.7 Å for Sb and 5.4 Å for Ge", "hse06_gap_eV": 0.12, "r2scan_rvv10_gap_without_spin_orbit_coupling_eV": 0.31, "spin_orbit_coupling_included": true, "bare_ionisation_energy_eV": 4.57, "bare_electron_affinity_eV": 4.44}, "film": {"formula": "HfO2", "space_group": "Pbca", "lattice_lengths_A": [5.037, 9.968, 5.214], "face": "(010)", "cells_in_the_ending": 1, "outer_planes_before_relaxing": "O₂, Hf₂ at 0.9 Å, O₂ at 1.8 Å, O₂ at 2.3 Å", "on_the_relaxed_bare_face": "each element's outermost atom lies at a depth of 0.0 Å for O and 1.0 Å for Hf", "note": "The lattice lengths are the unstrained crystal's, and the bare levels the strained film's.", "hse06_gap_eV": 5.99, "r2scan_rvv10_gap_without_spin_orbit_coupling_eV": 4.88, "spin_orbit_coupling_included": true, "bare_ionisation_energy_eV": 8.76, "bare_electron_affinity_eV": 2.76}, "fit": "3 cells of HfO₂(010) on 5 of GeSb₂Te₄(0001), with [10-1] along [10-10], in 78.6 Å² and 214 atoms; the film is strained by +2.5% and −2.7% in the plane and +0.4% along its normal", "values": {"valence_offset_eV": -3.54, "conduction_offset_eV": 2.33, "work_of_separation_J_per_m2": 0.4, "shortest_distance_across_A": 2.91, "interface_dipole_eV": 0.65, "alignment": "straddling (type I), with the lower conduction edge in GeSb₂Te₄ and the higher valence edge in GeSb₂Te₄"}, "standard_errors": {}, "definitions": {"valence_offset_eV": "The film's valence edge less the substrate's.", "conduction_offset_eV": "The film's conduction edge less the substrate's.", "work_of_separation_J_per_m2": "The energy to part the interface into two relaxed slabs, with the film still strained.", "shortest_distance_across_A": "The shortest distance between an atom of the substrate and one of the film.", "interface_dipole_eV": "How far joining raises the film's levels against the substrate's, from where a common vacuum level puts them."}, "search": ["the learned potential PET-MAD, with D3's dispersion, relaxed 32 placings, and has a work of separation of 0.41 J/m² for this one", "GeSb₂Te₄ ends, before relaxing and in one cell of its face, in Te, Sb at 1.7 Å", "HfO₂ ends, before relaxing and in one cell of its face, in O₂, Hf₂ at 0.9 Å, O₂ at 1.8 Å, O₂ at 2.3 Å"], "other_endings": [], "bonding": "shortest distance across 2.91 Å (O–Te, the film's atom first); contacts within 1.17 times their covalent radii and 0.7 Å of both atoms' shortest: Hf–Te 5.1 per nm² at 3.40–3.52 Å", "structure": {"cell_A": [[0.0, 7.378, 0.0], [-10.65, -3.689, 0.0], [0.0, 0.0, 60.48]], "symbols": "Te Sb Te Ge Te Sb Te Te Sb Te Ge Te Sb Te Te Sb Te Ge Te Sb Te Te Sb Te Ge Te Sb Te Te Sb Te Ge Te Sb Te Te Sb Te Ge Te Sb Te Te Sb Te Ge Te Sb Te Te Sb Te Ge Te Sb Te Te Sb Te Ge Te Sb Te Te Sb Te Ge Te Sb Te O O Hf Hf O O O O Hf Hf O O O O Hf Hf O O O O Hf Hf O O O O Hf Hf O O O O Hf Hf O O O O Hf Hf O O O O Hf Hf O O O O Hf Hf O O O O Hf Hf O O O O Hf Hf O O O O Hf Hf O O O O Hf Hf O O O O Hf Hf O O O O Hf Hf O O O O Hf Hf O O O O Hf Hf O O O O Hf Hf O O O O Hf Hf O O O O Hf Hf O O O O Hf Hf O O O O Hf Hf O O O O Hf Hf O O O O Hf Hf O O", "substrate_atoms": 70, "positions_from_the_learned_potential_A": [[-8.52, 2.46, 7.16], [-6.38, 1.23, 8.86], [-8.52, 0.0, 10.87], [-8.52, 2.46, 12.53], [-6.39, 1.23, 14.22], [-6.39, 3.69, 16.23], [-8.52, 2.46, 17.92], [-6.39, 1.23, 20.88], [-8.52, 0.0, 22.58], [-8.52, 2.46, 24.59], [-6.39, 1.23, 26.28], [-6.44, 3.74, 27.95], [-8.57, 2.54, 30.1], [-6.28, 1.35, 31.68], [-4.26, 2.46, 7.16], [-2.12, 1.23, 8.86], [-4.26, 0.0, 10.87], [-4.26, 2.46, 12.53], [-2.13, 1.23, 14.22], [-2.13, 3.69, 16.23], [-4.26, 2.46, 17.92], [-2.13, 1.23, 20.88], [-4.26, 0.0, 22.58], [-4.26, 2.46, 24.59], [-2.13, 1.23, 26.28], [-2.09, 3.65, 27.87], [-4.26, 2.51, 29.9], [-2.26, 1.15, 31.52], [-6.39, -1.23, 7.16], [-4.25, 4.92, 8.86], [-6.39, 3.69, 10.87], [-6.39, -1.23, 12.53], [-4.26, 4.92, 14.22], [-4.26, -0.0, 16.23], [-6.39, -1.23, 17.92], [-4.26, 4.92, 20.88], [-6.39, 3.69, 22.58], [-6.39, -1.23, 24.59], [-4.26, 4.92, 26.28], [-4.27, -0.03, 27.92], [-6.36, -1.15, 29.97], [-4.18, 4.96, 31.5], [-10.65, -1.23, 7.16], [-8.51, -2.46, 8.86], [-10.65, -3.69, 10.87], [-10.65, -1.23, 12.53], [-8.52, -2.46, 14.22], [-8.52, -0.0, 16.23], [-10.65, -1.23, 17.92], [-8.52, -2.46, 20.88], [-10.65, -3.69, 22.58], [-10.65, -1.23, 24.59], [-8.52, -2.46, 26.28], [-8.55, 0.0, 27.95], [-10.63, -1.18, 29.98], [-8.52, -2.41, 31.76], [-2.13, 6.15, 7.16], [-10.64, 1.23, 8.86], [-2.13, 3.69, 10.87], [-2.13, 6.15, 12.53], [-0.0, 4.92, 14.22], [-0.0, 7.38, 16.23], [-2.13, 6.15, 17.92], [-0.0, 4.92, 20.88], [-2.13, 3.69, 22.58], [-2.13, 6.15, 24.59], [-0.0, 4.92, 26.28], [-10.6, 3.68, 27.9], [-2.17, 6.17, 29.82], [-0.08, 4.88, 31.68], [-3.61, 0.63, 53.26], [-2.49, 5.53, 53.32], [-3.95, -1.05, 52.27], [-0.85, 5.83, 52.26], [-4.28, 4.2, 51.44], [-2.37, 2.49, 51.45], [-2.48, 6.17, 50.84], [-4.28, 0.63, 50.84], [-2.63, 4.13, 49.99], [-5.87, 4.46, 50.0], [-3.32, 2.44, 49.05], [-4.22, 5.2, 49.03], [-2.45, -0.31, 48.25], [-1.58, 4.3, 48.23], [-4.14, -1.09, 47.29], [-0.84, 6.02, 47.29], [-6.05, -1.28, 46.36], [-4.19, 4.33, 46.37], [-0.65, 4.33, 45.91], [-2.51, 6.1, 45.9], [-2.56, 4.15, 44.98], [-5.87, 4.41, 44.98], [-4.25, 3.36, 44.03], [-5.14, -1.25, 44.04], [-3.36, 0.6, 43.23], [-2.48, 5.21, 43.24], [-4.1, -1.13, 42.29], [-0.79, 5.99, 42.29], [-4.29, 4.26, 41.37], [-2.43, 2.49, 41.36], [-2.42, 6.17, 40.9], [-4.28, 0.56, 40.91], [-2.61, 4.18, 39.98], [-5.92, 4.44, 39.98], [-3.35, 2.46, 39.03], [-4.23, 5.23, 39.02], [-2.44, -0.33, 38.22], [-1.55, 4.29, 38.22], [-4.1, -1.07, 37.28], [-0.85, 5.99, 37.28], [-6.05, -1.2, 36.41], [-4.25, 4.33, 36.46], [-0.6, 4.35, 35.84], [-2.52, 6.06, 35.81], [-2.61, 4.01, 35.06], [-5.75, 4.45, 35.06], [-4.27, 3.6, 34.02], [-5.47, -1.3, 33.97], [-0.06, 4.32, 53.26], [-9.59, -1.85, 53.32], [-0.4, 2.64, 52.27], [-7.95, -1.55, 52.26], [-0.73, 0.51, 51.44], [-9.47, 2.49, 51.45], [-9.58, -1.21, 50.84], [-0.73, 4.32, 50.84], [-9.73, -3.24, 49.99], [-2.32, 0.77, 50.0], [-10.42, 2.44, 49.05], [-0.67, 1.51, 49.03], [-9.55, -0.31, 48.25], [-8.68, 4.3, 48.23], [-0.59, 2.6, 47.29], [-7.94, -1.35, 47.29], [-2.5, 2.41, 46.36], [-0.64, 0.64, 46.37], [-7.75, 4.33, 45.91], [-9.61, -1.27, 45.9], [-9.66, -3.23, 44.98], [-2.32, 0.72, 44.98], [-0.7, 7.05, 44.03], [-1.59, 2.44, 44.04], [-10.46, 0.6, 43.23], [-9.58, -2.17, 43.24], [-0.55, 2.56, 42.29], [-7.89, -1.38, 42.29], [-0.74, 0.57, 41.37], [-9.53, 2.49, 41.36], [-9.52, -1.2, 40.9], [-0.73, 4.25, 40.91], [-9.71, -3.2, 39.98], [-2.37, 0.75, 39.98], [-10.43, 2.45, 39.02], [-0.68, 1.52, 39.01], [-9.54, -0.34, 38.23], [-8.64, 4.29, 38.22], [-0.54, 2.61, 37.28], [-7.96, -1.39, 37.28], [-2.51, 2.46, 36.43], [-0.71, 0.64, 36.4], [-7.7, 4.34, 35.83], [-9.61, -1.33, 35.82], [-9.7, -3.35, 34.97], [-2.18, 0.81, 34.99], [-0.71, -0.02, 33.94], [-1.75, 2.52, 34.05], [-7.16, 4.32, 53.26], [-6.04, 1.84, 53.32], [-7.5, 2.64, 52.27], [-4.4, 2.14, 52.26], [-7.83, 0.51, 51.44], [-5.92, -1.2, 51.45], [-6.03, 2.48, 50.84], [-7.83, 4.32, 50.84], [-6.18, 0.44, 49.99], [-9.42, 0.77, 50.0], [-6.87, -1.25, 49.05], [-7.77, 1.51, 49.03], [-6.0, 3.38, 48.25], [-5.13, 0.61, 48.23], [-7.69, 2.6, 47.29], [-4.39, 2.34, 47.29], [-9.6, 2.41, 46.36], [-7.74, 0.64, 46.37], [-4.2, 0.64, 45.91], [-6.06, 2.41, 45.9], [-6.11, 0.46, 44.98], [-9.42, 0.72, 44.98], [-7.8, -0.32, 44.03], [-8.69, 2.44, 44.04], [-6.91, 4.28, 43.23], [-6.03, 1.52, 43.24], [-7.65, 2.56, 42.29], [-4.34, 2.3, 42.29], [-7.84, 0.57, 41.37], [-5.98, -1.2, 41.36], [-5.97, 2.49, 40.9], [-7.83, 4.25, 40.91], [-6.16, 0.49, 39.98], [-9.47, 0.75, 39.98], [-6.89, -1.23, 39.02], [-7.77, 1.52, 39.0], [-6.0, 3.35, 38.23], [-5.09, 0.59, 38.21], [-7.67, 2.6, 37.28], [-4.42, 2.28, 37.28], [-9.61, 2.49, 36.39], [-7.82, 0.64, 36.38], [-4.16, 0.64, 35.77], [-6.08, 2.35, 35.83], [-6.19, 0.3, 34.96], [-9.31, 0.8, 34.96], [-7.86, -0.04, 33.92], [-8.88, 2.48, 34.0]], "relaxed_positions_A": [[-8.52, 2.46, 7.16], [-6.38, 1.23, 8.86], [-8.52, 0.0, 10.87], [-8.52, 2.46, 12.53], [-6.39, 1.23, 14.22], [-6.39, 3.69, 16.23], [-8.52, 2.46, 17.92], [-6.39, 1.23, 20.88], [-8.52, 0.0, 22.58], [-8.52, 2.46, 24.59], [-6.39, 1.23, 26.28], [-6.45, 3.73, 27.98], [-8.58, 2.54, 30.14], [-6.28, 1.36, 31.7], [-4.26, 2.46, 7.16], [-2.12, 1.23, 8.86], [-4.26, 0.0, 10.87], [-4.26, 2.46, 12.53], [-2.13, 1.23, 14.22], [-2.13, 3.69, 16.23], [-4.26, 2.46, 17.92], [-2.13, 1.23, 20.88], [-4.26, 0.0, 22.58], [-4.26, 2.46, 24.59], [-2.13, 1.23, 26.28], [-2.09, 3.65, 27.91], [-4.26, 2.53, 29.93], [-2.27, 1.15, 31.55], [-6.39, -1.23, 7.16], [-4.25, 4.92, 8.86], [-6.39, 3.69, 10.87], [-6.39, -1.23, 12.53], [-4.26, 4.92, 14.22], [-4.26, 0.0, 16.23], [-6.39, -1.23, 17.92], [-4.26, 4.92, 20.88], [-6.39, 3.69, 22.58], [-6.39, -1.23, 24.59], [-4.26, 4.92, 26.28], [-4.29, -0.02, 27.96], [-6.36, -1.14, 29.96], [-4.17, 5.0, 31.51], [-10.65, -1.23, 7.16], [-8.51, -2.46, 8.86], [-10.65, -3.69, 10.87], [-10.65, -1.23, 12.53], [-8.52, -2.46, 14.22], [-8.52, 0.0, 16.23], [-10.65, -1.23, 17.92], [-8.52, -2.46, 20.88], [-10.65, -3.69, 22.58], [-10.65, -1.23, 24.59], [-8.52, -2.46, 26.28], [-8.55, 0.02, 27.99], [-10.64, -1.18, 30.01], [-8.53, -2.41, 31.8], [-2.13, 6.15, 7.16], [-10.64, 1.23, 8.86], [-2.13, 3.69, 10.87], [-2.13, 6.15, 12.53], [0.0, 4.92, 14.22], [0.0, 7.38, 16.23], [-2.13, 6.15, 17.92], [0.0, 4.92, 20.88], [-2.13, 3.69, 22.58], [-2.13, 6.15, 24.59], [0.0, 4.92, 26.28], [-10.59, 3.7, 27.92], [-2.17, 6.19, 29.82], [-0.08, 4.87, 31.74], [-3.61, 0.63, 53.24], [-2.49, 5.53, 53.29], [-3.95, -1.04, 52.25], [-0.85, 5.84, 52.23], [-4.29, 4.2, 51.42], [-2.37, 2.49, 51.43], [-2.48, 6.17, 50.82], [-4.28, 0.63, 50.82], [-2.64, 4.14, 49.97], [-5.87, 4.46, 49.97], [-3.32, 2.45, 49.02], [-4.22, 5.2, 49.01], [-2.45, -0.31, 48.22], [-1.58, 4.3, 48.21], [-4.14, -1.09, 47.27], [-0.84, 6.03, 47.27], [-6.05, -1.28, 46.33], [-4.19, 4.33, 46.35], [-0.66, 4.34, 45.89], [-2.52, 6.11, 45.88], [-2.56, 4.15, 44.96], [-5.87, 4.41, 44.96], [-4.25, 3.37, 44.01], [-5.14, -1.24, 44.02], [-3.36, 0.6, 43.21], [-2.48, 5.21, 43.21], [-4.1, -1.12, 42.27], [-0.79, 6.0, 42.27], [-4.29, 4.26, 41.35], [-2.43, 2.5, 41.33], [-2.42, 6.18, 40.88], [-4.28, 0.57, 40.89], [-2.62, 4.19, 39.96], [-5.92, 4.44, 39.95], [-3.37, 2.46, 39.02], [-4.24, 5.24, 39.01], [-2.45, -0.32, 38.21], [-1.56, 4.3, 38.2], [-4.1, -1.07, 37.26], [-0.85, 6.0, 37.26], [-6.05, -1.2, 36.4], [-4.25, 4.34, 36.45], [-0.6, 4.35, 35.85], [-2.51, 6.06, 35.8], [-2.6, 4.02, 35.03], [-5.75, 4.45, 35.03], [-4.26, 3.57, 34.04], [-5.42, -1.28, 33.99], [-0.06, 4.32, 53.24], [-9.59, -1.84, 53.29], [-0.4, 2.65, 52.25], [-7.95, -1.54, 52.23], [-0.74, 0.51, 51.42], [-9.47, 2.49, 51.43], [-9.58, -1.2, 50.82], [-0.73, 4.32, 50.82], [-9.74, -3.24, 49.97], [-2.32, 0.77, 49.97], [-10.42, 2.45, 49.02], [-0.67, 1.51, 49.01], [-9.55, -0.31, 48.22], [-8.68, 4.3, 48.21], [-0.59, 2.6, 47.27], [-7.94, -1.35, 47.27], [-2.5, 2.41, 46.33], [-0.64, 0.64, 46.35], [-7.76, 4.34, 45.89], [-9.62, -1.27, 45.88], [-9.66, -3.22, 44.96], [-2.32, 0.72, 44.96], [-0.7, 7.06, 44.01], [-1.59, 2.45, 44.02], [-10.46, 0.6, 43.21], [-9.58, -2.17, 43.21], [-0.55, 2.57, 42.27], [-7.89, -1.38, 42.27], [-0.74, 0.57, 41.35], [-9.53, 2.5, 41.33], [-9.52, -1.2, 40.88], [-0.73, 4.26, 40.89], [-9.71, -3.19, 39.96], [-2.37, 0.75, 39.95], [-10.45, 2.46, 39.01], [-0.69, 1.54, 39.0], [-9.55, -0.33, 38.22], [-8.66, 4.3, 38.21], [-0.55, 2.61, 37.26], [-7.96, -1.38, 37.26], [-2.52, 2.47, 36.42], [-0.71, 0.65, 36.4], [-7.69, 4.35, 35.84], [-9.62, -1.33, 35.82], [-9.69, -3.34, 34.95], [-2.18, 0.81, 34.96], [-0.7, -0.07, 33.96], [-1.69, 2.52, 34.08], [-7.16, 4.32, 53.24], [-6.04, 1.85, 53.29], [-7.5, 2.65, 52.25], [-4.4, 2.15, 52.23], [-7.84, 0.51, 51.42], [-5.92, -1.2, 51.43], [-6.03, 2.49, 50.82], [-7.83, 4.32, 50.82], [-6.19, 0.45, 49.97], [-9.42, 0.77, 49.97], [-6.87, -1.24, 49.02], [-7.77, 1.51, 49.01], [-6.0, 3.38, 48.22], [-5.13, 0.61, 48.21], [-7.69, 2.6, 47.27], [-4.39, 2.34, 47.27], [-9.6, 2.41, 46.33], [-7.74, 0.64, 46.35], [-4.21, 0.65, 45.89], [-6.07, 2.42, 45.88], [-6.11, 0.46, 44.96], [-9.42, 0.72, 44.96], [-7.8, -0.32, 44.01], [-8.69, 2.45, 44.02], [-6.91, 4.29, 43.21], [-6.03, 1.52, 43.21], [-7.65, 2.57, 42.27], [-4.34, 2.31, 42.27], [-7.84, 0.57, 41.35], [-5.98, -1.19, 41.33], [-5.97, 2.49, 40.88], [-7.83, 4.26, 40.89], [-6.16, 0.5, 39.96], [-9.47, 0.75, 39.95], [-6.91, -1.22, 39.02], [-7.78, 1.53, 39.0], [-6.01, 3.36, 38.22], [-5.1, 0.6, 38.2], [-7.67, 2.61, 37.25], [-4.42, 2.29, 37.26], [-9.61, 2.5, 36.38], [-7.82, 0.64, 36.38], [-4.15, 0.65, 35.78], [-6.08, 2.35, 35.83], [-6.19, 0.31, 34.94], [-9.32, 0.81, 34.94], [-7.86, -0.1, 33.95], [-8.81, 2.49, 34.03]], "largest_force_eV_per_A": 0.049}, "notes_on_the_results": {"warnings": ["Spin–orbit coupling may close or invert GeSb₂Te₄'s gap, so its edges may be out by a few tenths of an eV.", "The comparison with measurements had no search of the whole zone, and took every spin–orbit shift from r²SCAN, so it doesn't test how the edges of GeSb₂Te₄ are found here."]}, "run_times": ["structure search with the learned potential PET-MAD and D3 (214 atoms): 475 s on 16 vCPUs (AMD EPYC).", "r²SCAN+rVV10 potentials and edges of a bulk crystal in our DFT code, 2 runs (7 to 24 atoms): 12 to 18 s each on 16 vCPUs (Intel Xeon).", "HSE06 band edges of a bulk crystal in our DFT code (7 atoms): 31 s on 16 vCPUs (AMD EPYC).", "HSE06 band edges of a bulk crystal in our DFT code (24 atoms): 25 s on 60 vCPUs (AMD EPYC).", "r²SCAN+rVV10 relaxation of a slab in our DFT code, 3 runs (70 to 214 atoms): 39 to 1,947 s each on 16 vCPUs (AMD EPYC, Intel Xeon).", "r²SCAN+rVV10 single point of a slab in our DFT code, 3 runs (70 to 214 atoms): 30 to 796 s each on 16 vCPUs (AMD EPYC, Intel Xeon).", "HSE06 band edges of GeSb₂Te₄, at listed points and over the zone, in our DFT code (7 atoms): 35 s on 16 vCPUs (Intel Xeon).", "HSE06 band edges of GeSb₂Te₄ over the zone, without and with spin–orbit coupling, each started from r²SCAN, in our DFT code (7 atoms): 131 s on 16 vCPUs (Intel Xeon).", "HSE06 band edges of HfO₂, at listed points and over the zone, in our DFT code (24 atoms): 34 s on 16 vCPUs (AMD EPYC)."]}